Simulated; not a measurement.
{"formula": "Zr2SiP3", "space_group": "P-4m2", "property": "plasma frequency and Fermi velocity", "method": {"name": "r²SCAN", "program": "The DFT code and BoltzTraP2 26.3.1", "known_error": "In our tests on 28 metals, its plasma frequencies missed the measured ones by 13% in the median and were mostly too high, most of all in the magnets Fe and FeSn, at 1.7 and 2.6 times the measured."}, "notes": ["BoltzTraP2 interpolated the bands from 455 irreducible k-points. The sums over the Fermi surface are at 300 K, without spin–orbit coupling. The plasma frequency is Drude's, unscreened. All electrons are taken to have one mean free path λ, which isn't calculated. Correlations that make electrons heavier are left out."], "structure": {"cell": {"a": 3.536, "c": 8.102}, "sites": [["Zr", "2g", 0, 0.5, 0.2694], ["Si", "1a", 0, 0, 0], ["P", "1b", 0.5, 0.5, 0], ["P", "2g", 0, 0.5, 0.6129]], "relaxed_in": "r²SCAN", "starting_structure": "a guess, made by putting other elements into a structure that a learned potential had relaxed, and scaling its cell"}, "values": {"plasma_frequency_eV": 4.05, "rms_fermi_velocity_1e5_m_per_s": 6.49, "resistivity_times_mean_free_path_1e-16_ohm_m2": 21.0, "lowest_plasma_frequency_eV": 1.77, "highest_plasma_frequency_eV": 4.81, "resistivity_times_mean_free_path_along_best_axis_1e-16_ohm_m2": 15.4, "resistivity_times_mean_free_path_along_worst_axis_1e-16_ohm_m2": 77.5}, "ground_state": {"method": "r²SCAN", "program": "dft", "energy_above_hull_meV_per_atom": 105, "magnetic_order": "none"}, "notes_on_the_results": {"notes": ["The plasma frequency is 4.81 eV in the ab plane and 1.77 along c, with a root mean square of 4.05. On their own k-mesh, these sums have 0.25 states per eV and atom at the Fermi level.", "The resistivity times λ is 15.4 × 10⁻¹⁶ Ω m² in the ab plane and 77.5 along c, with a harmonic mean of 21.0."]}, "run_times": {"this_property": ["r²SCAN single point with band energies, 4 runs (6 atoms, 432 k-points): from 11 s (bands at 75 k-points) to 29 s (bands at 320 k-points) on 4 vCPUs (AMD EPYC), summing to 72 s.", "r²SCAN single point with band energies (6 atoms, 432 k-points, bands at 455 k-points): 9 s on 16 vCPUs (AMD EPYC).", "BoltzTraP2, band interpolation and Boltzmann transport, 3 runs (6 atoms, 3 bands): from 3 s (75 irreducible k-points) to 4 s (196 irreducible k-points) on 4 vCPUs (AMD EPYC), summing to 10 s.", "Together these used 7.9 vCPU-minutes."]}}